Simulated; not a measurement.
{"reaction": "MoO2I2 + HCHO → Mo(HCOO)(OH)I2", "what": "[3+2] addition in the gas: the H–HCO bond of HCHO splits between two oxo ligands, which reduces the Mo.", "abbreviations": {"HCOO": "formate"}, "about": "One reaction of two uncharged molecules in the gas. The first is a precursor for atomic layer or chemical vapour deposition, a fragment of one or the product of its earlier exchanges, and the other a co-reactant, etchant, by-product or radical that it may meet. Such reactions run where doses overlap, and are only analogues of those on a surface. The reaction was listed by rule, so the same pair may react faster in another way, and its molecules may never have been made. Each is taken as a monomer, though some, such as BH3 and many of Al's, dimerise. Formulas show which atoms are joined, and no multiple bonds.", "method": {"program": "PySCF 2.15.1, in Gaussian basis sets with density fitting. Elements beyond Kr have scalar-relativistic core potentials, and lighter ones no relativity.", "search": "The learned potential OrbMol-v2 searched each molecule's shapes, conformers and spins. It sought the path from random guesses with the bonds half made, and by drawing the free molecules together, and followed each saddle down on both sides. Isomers of one complex are taken to interconvert freely.", "structures": "The lowest few forms of each molecule and the lowest path's saddles were relaxed in ωB97X-D3(BJ), in def2-TZVP with def2-SVP on C and H. So were that path's intermediates, and the reactants' complex and the deepest one where the potential binds them by over 34 kJ/mol, in one whole spin. That functional also gave the harmonic vibrations (by finite differences), the dipoles, the Mayer bond orders and the Hirshfeld charges, whose free atoms are spherical, spin-restricted Hartree–Fock ones.", "energies": "Single points on those structures in def2-TZVPD, with no counterpoise correction. ωB97M-V is the main method, and each molecule has the spin that is lowest in it. Open shells are unrestricted, and so is a singlet saddle, pair's complex or molecule with a partly filled d shell, where ωB97X-D3(BJ) finds that lower. Those states were tested for stability only in that functional, from which the others start. The d⁰ molecules of Cr, Ru and Os were tested too, unless a doubt says otherwise, but are taken as open shells only where all four functionals prefer that by 8 kJ/mol or more, since exact exchange favours it. Other singlet molecules are restricted and untested. r²SCAN has no exact exchange, and usually puts barriers too low. Spin–orbit coupling is left out, but for the levels of free O, OH and halogen atoms, which are from separate first-order PBE0 runs in our DFT code.", "CCSD(T)": "On restricted Hartree–Fock orbitals with a frozen core, in def2-TZVPP, plus MP2's change on going to def2-QZVPP. It isn't extrapolated to a complete basis. Transition metals' outer s and p shells, and the d shells of Ga to Br and In to I, are correlated in these valence bases with no counterpoise correction, which overbinds their saddles and complexes (by up to 26 kJ/mol, or 39%, in a few tests in MP2).", "thermal_terms": "Ideal gases at 1 bar, of rigid rotors with unscaled harmonic vibrations, each in one conformer. The entropy of modes under about 100 cm⁻¹ is damped by Grimme's formula. All the methods share these terms.", "rates": "Transition-state theory from the free reactants over each saddle, with Eckart's tunnelling. That is in series with their meeting, as hard spheres 5 Å across, and with the products' parting, by detailed balance with such a meeting (or for a single product, with its falling apart at kT/h). They're forward rates, in the limit of high pressure, with any complex in a steady state. An error of 10 kJ/mol changes one eightfold at 300 °C. The shared entropies' error can be tenfold too, and isn't in the spread."}, "known_errors": ["Against measurements on small molecules, ωB97M-V missed three of our five marks. Its reaction enthalpies are off by 7 kJ/mol on average (8%) in 27 cases with no transition metal, which passed, and by 20 (24%) in 14 with one, which missed. Its 16 rates of abstraction are off threefold on average, which passed. Its 12 other rates are off twentyfold, and their changes between like cases by 106%, which missed. The worst are its only two of transition metals: Ti(NMe2)4 with NH3 is ten million times too slow, for no known reason, and Fe(CO)4 with H2, which changes spin, 20,000 times too fast. Its 20 activation energies are off by 7 kJ/mol (42%), which missed. In that order CCSD(T), which lacks that Ti case, is off by 6%, 16%, elevenfold, eightfold and 21%. Four more cases have no calculated rate. Nearly all the rates are of silanes and germanes, and none is of Mo, W, Ru, Rh or Ir, nor of an exchange between centres, a silylation, an addition to an oxo or a transfer of O.", "In 47 random cases with a rate, most of them small, a separate search from other random starts gave one over ten times higher in 1 (2%), by 300,000 times, and over ten times lower in 2.", "DFT refines only the potential's lowest saddle for a stage, unless that fails. "], "molecules": {"MoO2I2": {"spin": "singlet", "charges_e": ["Mo +0.75"], "dipole_D": 1.74, "symmetry_number": 2}, "HCHO": {"spin": "singlet", "reacting_bonds": ["H–C 1.12 Å, order 0.94"], "dipole_D": 2.44, "symmetry_number": 2}, "Mo(HCOO)(OH)I2": {"spin": "triplet", "other_spins_over_it_kJ_mol": {"singlet, as one determinant that mixes spins (⟨S²⟩ is 0.99 in ωB97M-V), so the pure spin's gap can be twice this": {"ωB97M-V": 34.9, "PW6B95-D3(BJ)": 31.8, "PBE0-D3(BJ)": 34.9, "r²SCAN-D4": 40.6}}, "reacting_bonds": ["H–O 0.97 Å, order 0.93", "C–O 1.24 Å, order 1.52"], "charges_e": ["Mo +0.61", "C +0.20"], "dipole_D": 3.59, "symmetry_number": 1}}, "the_parted_bond_in_the_product": "H–C 3.52 Å, order 0.00", "reaction_enthalpy_at_298_K_kJ_mol": {"ωB97M-V": -74.3, "PW6B95-D3(BJ)": -54.9, "PBE0-D3(BJ)": -61.4, "r²SCAN-D4": -24.4, "CCSD(T)": -13.9, "range": "60.4 kJ/mol, 132% of their mean size", "signs": "agree"}, "of_which_zero_point_kJ_mol": 10.7, "reaction_entropy_at_298_K_J_mol_K": -143.8, "ωB97M-V_reaction_free_energy_at_1_bar_kJ_mol": {"100 °C": -20.1, "200 °C": -5.2, "300 °C": 9.6, "400 °C": 24.2}, "paths": [{"whole_spin": "singlet", "tries": 192, "path": "The lowest found. A lower one may exist.", "stages": [{"saddle_between": "the reactants' complex and an intermediate that of the reacting bonds has only the old H–C and the new C–O, by descents in DFT", "imaginary_mode_cm-1": "422i", "enthalpy_over_the_free_reactants_at_298_K_kJ_mol": {"ωB97M-V": 77.1, "PW6B95-D3(BJ)": 73.2, "PBE0-D3(BJ)": 67.8, "r²SCAN-D4": 58.3, "CCSD(T)": 79.3, "range": "21.0 kJ/mol, 30% of their mean size", "signs": "agree"}, "of_which_zero_point_kJ_mol": 8.1, "entropy_at_298_K_J_mol_K": -164.8, "parting": ["H–C 1.10 Å, order 0.92"], "forming": ["H–O 3.21 Å, order 0.00", "C–O 1.87 Å, order 0.36"], "other_bonds_between_the_two": ["Mo–O 2.15 Å, order 0.52"], "charge_on_the_first_reactants_atoms_e": -0.04, "structure_Å": "Mo 0.00 0.00 0.00; I -2.04 0.64 -1.55; I -1.37 -1.95 1.00; O 1.53 -0.76 -0.35; O 0.15 1.02 1.29; C 2.07 0.77 -1.28; H 2.48 0.23 -2.15; H 2.80 1.11 -0.52; O 0.94 1.36 -1.38"}, {"saddle_between": "an intermediate that of the reacting bonds has only the old H–C and the new C–O and the product, by descents in DFT", "imaginary_mode_cm-1": "1710i", "enthalpy_over_the_free_reactants_at_298_K_kJ_mol": {"ωB97M-V": 215.1, "PW6B95-D3(BJ)": 193.9, "PBE0-D3(BJ)": 185.0, "r²SCAN-D4": 174.2, "CCSD(T)": 201.5, "range": "40.9 kJ/mol, 21% of their mean size", "signs": "agree"}, "of_which_zero_point_kJ_mol": 3.2, "entropy_at_298_K_J_mol_K": -188.3, "parting": ["H–C 1.47 Å, order 0.48"], "forming": ["H–O 1.32 Å, order 0.44", "C–O 1.33 Å, order 1.05"], "other_bonds_between_the_two": ["Mo–C 2.38 Å, order 0.20", "Mo–O 1.99 Å, order 0.86"], "charge_on_the_first_reactants_atoms_e": 0.0, "structure_Å": "Mo 0.00 0.00 0.00; I 0.08 2.04 1.55; I 0.56 0.77 -2.38; O 0.99 -1.31 0.54; O -1.08 -1.47 -0.78; C -1.35 -1.90 0.45; H 0.06 -2.23 0.73; H -2.09 -2.70 0.62; O -1.32 -0.82 1.24"}], "lowest_complexes_found": [{"what": "the reactants' complex", "enthalpy_over_the_free_reactants_at_298_K_kJ_mol": {"ωB97M-V": -30.0, "PW6B95-D3(BJ)": -26.0, "PBE0-D3(BJ)": -24.6, "r²SCAN-D4": -26.6, "range": "5.4 kJ/mol, 20% of their mean size", "signs": "agree"}, "entropy_at_298_K_J_mol_K": -146.0, "parting": ["H–C 1.11 Å, order 0.93"], "forming": ["H–O 2.42 Å, order 0.00", "C–O 4.99 Å, order 0.00"], "other_bonds_between_the_two": ["Mo–O 2.56 Å, order 0.19"], "charge_on_the_first_reactants_atoms_e": -0.13}, {"what": "an intermediate that of the reacting bonds has only the old H–C and the new C–O", "enthalpy_over_the_free_reactants_at_298_K_kJ_mol": {"ωB97M-V": 12.3, "PW6B95-D3(BJ)": 1.8, "PBE0-D3(BJ)": -9.0, "r²SCAN-D4": -12.6, "range": "24.9 kJ/mol, 279% of their mean size", "signs": "differ"}, "entropy_at_298_K_J_mol_K": -170.1, "parting": ["H–C 1.10 Å, order 0.93"], "forming": ["H–O 3.96 Å, order 0.00", "C–O 1.42 Å, order 0.85"], "other_bonds_between_the_two": ["Mo–O 1.97 Å, order 0.89"], "charge_on_the_first_reactants_atoms_e": 0.11}]}, {"whole_spin": "triplet", "tries": 240, "path": "None was found, which doesn't show that the reaction is slow."}], "rates": {"whole_spin": "singlet", "caution": "Some of these results are doubtful; see the notes after them.", "°C": [100, 200, 300, 400], "log10_rate_constant_cm3_per_molecule_and_s": {"ωB97M-V": [-45.0, -39.2, -35.2, -32.3], "PW6B95-D3(BJ)": [-42.1, -36.9, -33.3, -30.7], "PBE0-D3(BJ)": [-40.8, -35.9, -32.5, -30.0], "r²SCAN-D4": [-39.3, -34.7, -31.5, -29.1], "CCSD(T)": [-43.1, -37.7, -34.0, -31.3], "range": [5.7, 4.5, 3.7, 3.2]}, "ωB97M-V_log10_chance_per_collision": [-35.6, -29.9, -25.9, -23.1], "ωB97M-V_limited_at_300_°C_by": "a saddle", "ωB97M-V_tunnelling_factor_at_the_highest_saddle": [26.0, 4.4, 2.5, 1.9], "notes_on_the_results": {"caution": ["The triplet path has no rate, and may lie lower, so the real rate may be far higher than the one given."]}}, "doubts": ["A single product has to lose its energy in collisions, so at a reactor's low pressure the rate can be far lower, or the product may fall apart in another way.", "Some of these results are doubtful; see the notes after them."], "notes_on_the_results": {"doubts": ["The rate is the singlet path's, which the products in their lowest spins can reach only by a change of spin. That crossing wasn't calculated, and can make it far slower, unless they can first form in that spin at little cost.", "The triplet path has no rate, and may lie lower, so the real rate may be far higher than the one given."]}, "run_times": ["search over shapes, conformers and spins, with the learned potential OrbMol-v2, 3 runs (4 to 9 atoms): 11 to 61 s each on 4 vCPUs (AMD EPYC).", "ωB97X-D3(BJ) relaxations and vibrations, and single points in four functionals, in PySCF (5 atoms): 438 s on 8 vCPUs (AMD EPYC).", "ωB97X-D3(BJ) relaxations and vibrations, and single points in four functionals, in PySCF (4 atoms): 22 s on 4 vCPUs (AMD EPYC).", "ωB97X-D3(BJ) relaxations and vibrations, and single points in four functionals, in PySCF (9 atoms): 6,597 s on 16 vCPUs (AMD EPYC).", "search for a reaction's path, with the learned potential OrbMol-v2, 4 runs (9 atoms): 129 to 440 s each on 16 vCPUs (AMD EPYC, Intel Xeon).", "ωB97X-D3(BJ) saddle search and vibrations, and single points in four functionals, in PySCF, 2 runs (9 atoms): 2,153 to 2,385 s each on 8 vCPUs (AMD EPYC).", "ωB97X-D3(BJ) relaxation of a complex, its vibrations, and single points in four functionals, in PySCF, 2 runs (9 atoms): 851 to 1,125 s each on 8 vCPUs (AMD EPYC).", "CCSD(T) in a triple-zeta basis, and MP2 in that and a quadruple-zeta one, in PySCF, 2 runs (9 atoms): 3,100 to 3,599 s each on 16 vCPUs (AMD EPYC).", "CCSD(T) in a triple-zeta basis, and MP2 in that and a quadruple-zeta one, in PySCF (5 atoms): 1,362 s on 8 vCPUs (AMD EPYC).", "CCSD(T) in a triple-zeta basis, and MP2 in that and a quadruple-zeta one, in PySCF (4 atoms): 10 s on 4 vCPUs (AMD EPYC).", "CCSD(T) in a triple-zeta basis, and MP2 in that and a quadruple-zeta one, in PySCF (9 atoms): 12,888 s on 32 vCPUs (AMD EPYC)."]}